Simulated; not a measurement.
{"property": "local vibrational modes of a defect", "host": "4H-SiC", "formula": "SiC", "defect": "C on a site of Si paired with Mg on a site of Si", "symbol": "C_Si–Mg_Si", "charge": "-2", "space_group_of_the_host": "P6_3mc", "series": ["Local modes of C on a site of Si paired with another defect, in 4H-SiC", "Local modes of C_Si–Mg_Si in 4H-SiC, by charge", "Local modes of C_Si–Mg_Si(-2) across hosts"], "method": "Every value is calculated by DFT, and not measured, in the plane-wave PAW program VASP 6.6.1, and is in the meta-GGA r²SCAN unless it's under another method's name. The cell has 160 sites, on the lattice of r²SCAN in our DFT code, with one mean-value k-point, a cutoff of 500 eV and the PAW files C_GW_new, Mg and Si. Its charge has a uniform background, and its forces no correction for that. Each run began with a rough one in PBEsol, from neutral atoms, whose mismatch in charge can set off a BRMIX warning there. The form and spin that it starts from were the lowest at this charge in HSE06, in a search of many sites, shapes and spins in our DFT code, on an earlier build, in which this charge is stable for some Fermi levels. That leaves out states whose carrier spreads into the host's bands. Such a search misses a lower form in about 4% of cases. r²SCAN relaxed that start, and moved the light atom (C#1) by ±0.02 Å along three axes. The other force constants began as the perfect supercell's in r²SCAN, with guessed springs for new bonds. Those that a local mode needs were then calculated, by further moves along it, until at least 95% of it lay along calculated moves. That analysis is by our own code. To compare methods, the GGAs PBEsol and RPBE were each set to relax the defect in that cell, and to move it there along the highest of those modes, up to three (only the highest of a degenerate set), allowing for a small change in their shape. All keep that one lattice. Each method's own would change its values. There is no dispersion term, spin–orbit coupling, temperature or zero-point expansion of the lattice.", "lab_check": "For modes of heavier atoms, r²SCAN passed a check against 45 measured lines in semiconductors, with none in an oxide. It found no mode for one. Its harmonic values of the rest were 2.0% off on average and 9% at worst, and its changes between defects in one host were 8% off, with the right sign in 269 of the 270 that were over 3%. HSE06 was about 2% off, and PBEsol and RPBE 3 to 4% too low. Over both H and heavier atoms, 45 isotope shifts were 4.6% off. Most of the measured lines were read in abstracts, reviews and tables, and no mode in a gap of the host's bands was among them.", "known_error": "Most defects' modes in such crystals differ by under 3% between this cell and a smaller one. But among those for which the smaller was given up, as here, they differed by up to 15%, and no cell larger than this one was tried. Harder PAW files at 950 eV changed 115 defects' modes by 0.5% on average and 7% at most. Moving every atom changed three defects' by at most 0.2%. A mode near a band's edge can count as local in one cell and not in another, and one can be missed if it's weakly localised, above all in a gap, or if it lies mostly on a displaced neighbour. Under 1,000 cm⁻¹ HSE06's values, which come from its forces, are now and then rough. ", "definitions": "A local mode here lies outside the perfect crystal's phonon bands (over 1% above their top, or in a gap and 2.5% clear of them), and has at least 30% of its kinetic energy on the light atoms and their neighbours. The defect's other atoms may have modes of their own, which are given apart, and only where they were calculated and lie over 2% above the bands. The point group is that of the atoms within about 3 Å of the defect, to 0.05 Å. Modes that it makes degenerate are given as one, at their mean, since the cell's shape and its k-points can split them, and can lower the point group too. Wavenumbers are harmonic unless they're called anharmonic, and are for each element's commonest isotope. Whether a mode shows in infrared absorption or Raman scattering isn't calculated. A light atom's force constants and own wavenumbers are with every other atom held, along its three principal axes, and aren't lines of a spectrum. Its quartiles are those of the wavenumbers among which its kinetic energy along that axis is shared once all atoms move. Inside the host's bands these are rough, since they rest mostly on the perfect crystal's force constants, and are no sharp lines. A small v is a vacancy.", "notes": ["A smaller cell, of 96 sites, was tried first and given up. A light atom's bond came out 0.9% off the search's.", "In a cell of 96 sites with one k-point the defect didn't fit, so the methods aren't compared there, and HSE06 wasn't run.", "PBEsol has no value for a mode that may mix strongly with others in that method, or that it found unstable.", "RPBE has no value for a mode that may mix strongly with others in that method, or that it found unstable."], "structure_in_r²SCAN": {"shape": "One C lies on a 4-fold site of Si, with 4 C at 1.59 to 1.71 Å. One Mg lies on a 4-fold site of Si, with 4 C at 2.08 to 2.12 Å. Those two atoms are 3.07 Å apart.", "point_group": "C1", "atoms_Å": {"C#1": "0.000 0.000 0.000", "C#2": "-1.333 0.640 -0.592", "C#3": "0.043 -1.569 -0.527", "C#4": "1.384 0.831 -0.542", "C#5": "0.012 0.039 1.710", "Mg#6": "-1.514 2.674 -0.017", "C#7": "1.529 -4.343 -0.597"}, "largest_force_left_eV/Å": 0.008}, "electrons_in_r²SCAN": {"net_spin_μB": 0, "least_gap_within_one_spin_at_the_k_point_eV": 2.24, "energies_of_other_net_spins_above_it_unrelaxed_eV": {"2 μB": 2.39}}, "top_of_the_host's_phonon_bands_in_r²SCAN": "956 cm⁻¹, from the force constants of a perfect cell of 160 sites. Those lack the long-range field of the longest longitudinal optical waves, which may lie higher, or in a gap. Without that field a gap among the optical bands can also close, and a mode in it then isn't listed.", "local_modes": [{"r²SCAN_wavenumber_cm⁻¹": 708, "degeneracy": 1, "lies": "in the gap between the host's phonon bands, from 627 to 740 cm⁻¹", "motion": "It's mostly a motion of other atoms, with under a tenth of its kinetic energy on C#1.", "shares_of_its_kinetic_energy": {"C#3": 0.38, "C#7": 0.12, "C#4": 0.07, "C#1": 0.06, "C#5": 0.05}, "moves_for_a_longest_of_1": {"C#1": "-0.05 0.38 0.12", "C#2": "0.07 -0.17 -0.02", "C#3": "-0.13 -0.86 -0.49", "C#4": "0.08 0.42 0.12", "C#5": "-0.03 0.29 0.24", "Mg#6": "0.04 0.02 0.02", "C#7": "0.49 -0.07 0.27"}, "changes_of_bonds_with_those_moves": {"C#1–C#2": -0.27, "C#1–C#3": 1.37, "C#1–C#4": 0.13, "C#1–C#5": 0.12}, "isotopes_in_r²SCAN": [{"change": "¹³C in place of ¹²C at C#1", "wavenumber_cm⁻¹": 706, "shift_cm⁻¹": -1.7}, {"change": "¹³C in place of ¹²C at C#3", "wavenumber_cm⁻¹": 697, "shift_cm⁻¹": -10.4}], "by_method_cm⁻¹": {"r²SCAN": 708, "PBEsol": 713, "RPBE": 715}, "methods'_range_as_%_of_their_mean": 1.0}, {"r²SCAN_wavenumber_cm⁻¹": 680, "degeneracy": 1, "lies": "in the gap between the host's phonon bands, from 627 to 740 cm⁻¹", "motion": "It's mostly a motion of other atoms, with under a tenth of its kinetic energy on C#1.", "shares_of_its_kinetic_energy": {"C#4": 0.24, "C#5": 0.21, "C#2": 0.11, "C#1": 0.1}, "moves_for_a_longest_of_1": {"C#1": "-0.27 -0.48 -0.31", "C#2": "0.15 0.56 0.34", "C#3": "-0.20 0.14 -0.06", "C#4": "0.86 0.12 -0.50", "C#5": "0.04 -0.25 0.92", "Mg#6": "0.06 -0.05 -0.06", "C#7": "-0.05 0.00 -0.04"}, "changes_of_bonds_with_those_moves": {"C#1–C#2": -0.17, "C#1–C#3": -0.67, "C#1–C#4": 1.28, "C#1–C#5": 1.23}, "isotopes_in_r²SCAN": [{"change": "¹³C in place of ¹²C at C#1", "wavenumber_cm⁻¹": 677, "shift_cm⁻¹": -2.5}]}, {"r²SCAN_wavenumber_cm⁻¹": 666, "degeneracy": 1, "lies": "in the gap between the host's phonon bands, from 627 to 740 cm⁻¹", "motion": "It's mostly a motion of other atoms, with under a tenth of its kinetic energy on C#1.", "shares_of_its_kinetic_energy": {"C#2": 0.31, "C#4": 0.1, "C#3": 0.1, "C#5": 0.09, "C#1": 0.07, "Mg#6": 0.02}, "moves_for_a_longest_of_1": {"C#1": "-0.43 0.06 -0.17", "C#2": "-0.26 -0.83 -0.50", "C#3": "0.16 0.45 0.30", "C#4": "0.08 0.55 -0.13", "C#5": "-0.23 0.28 0.41", "Mg#6": "0.06 0.15 0.10", "C#7": "-0.09 0.03 -0.06"}, "changes_of_bonds_with_those_moves": {"C#1–C#2": -0.38, "C#1–C#3": -0.51, "C#1–C#4": 0.64, "C#1–C#5": 0.58}, "isotopes_in_r²SCAN": [{"change": "¹³C in place of ¹²C at C#1", "wavenumber_cm⁻¹": 664, "shift_cm⁻¹": -1.6}, {"change": "¹³C in place of ¹²C at C#2", "wavenumber_cm⁻¹": 657, "shift_cm⁻¹": -9.0}], "by_method_cm⁻¹": {"r²SCAN": 666, "PBEsol": 653, "RPBE": 659}, "methods'_range_as_%_of_their_mean": 1.9}, {"r²SCAN_wavenumber_cm⁻¹": 652, "degeneracy": 1, "lies": "in the gap between the host's phonon bands, from 627 to 740 cm⁻¹", "motion": "It's mostly a motion of other atoms, with under a tenth of its kinetic energy on C#1.", "shares_of_its_kinetic_energy": {"C#5": 0.34, "C#4": 0.3, "C#1": 0.06}, "moves_for_a_longest_of_1": {"C#1": "0.23 0.13 -0.30", "C#4": "-0.71 -0.54 0.28", "C#5": "0.03 0.14 0.99", "Mg#6": "-0.03 -0.02 0.04"}, "changes_of_bonds_with_those_moves": {"C#1–C#4": -1.28, "C#1–C#5": 1.29}, "isotopes_in_r²SCAN": [{"change": "¹³C in place of ¹²C at C#1", "wavenumber_cm⁻¹": 651, "shift_cm⁻¹": -1.1}]}], "light_atoms_in_r²SCAN": [{"atom": "C#1", "neighbours_Å": {"C#2": 1.593, "C#3": 1.656, "C#4": 1.703, "C#5": 1.71}, "principal_axes": [{"axis": "-0.77 0.58 -0.26", "force_constant_eV/Å²": 24.9, "own_wavenumber_cm⁻¹": 750, "quartiles_cm⁻¹": [630, 770, 900]}, {"axis": "0.33 0.71 0.62", "force_constant_eV/Å²": 20.1, "own_wavenumber_cm⁻¹": 675, "quartiles_cm⁻¹": [590, 630, 790]}, {"axis": "0.55 0.39 -0.74", "force_constant_eV/Å²": 19.7, "own_wavenumber_cm⁻¹": 668, "quartiles_cm⁻¹": [590, 620, 760]}]}], "bonds_by_method_Å": {"mean from C#1 to C#2 and C#3": {"r²SCAN": 1.624, "PBEsol": 1.61, "RPBE": 1.617}}, "host_crystal": {"primitive_cell_Å": ["3.0779 0.0000 0.0000", "-1.5390 2.6655 0.0000", "0.0000 0.0000 10.0772"], "supercell_matrices": {"160 sites": [[0, 4, 0], [2, -1, -1], [-5, -2, 0]]}}, "run_times": ["r²SCAN relaxation, force constants and local modes, in VASP, in the small cell (96 atoms): 4,711 s on 16 vCPUs (AMD EPYC).", "r²SCAN relaxation, force constants and local modes, in VASP, in the main cell (160 atoms): 18,432 s on 16 vCPUs (AMD EPYC).", "PBEsol relaxation and displacements, in VASP, in the main cell (160 atoms): 839 s on 16 vCPUs (AMD EPYC).", "RPBE relaxation and displacements, in VASP, in the main cell (160 atoms): 966 s on 16 vCPUs (Intel Xeon).", "r²SCAN single point at another spin, in VASP, in the main cell (160 atoms): 654 s on 16 vCPUs (AMD EPYC)."]}